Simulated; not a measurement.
{"formula": "Y3Rh2In4", "space_group": "P-6", "property": "orbital make-up of the electronic states", "method": {"name": "r²SCAN, with Löwdin's projections of the states", "program": "our DFT code", "known_error": "In our tests on 61 crystals, our DFT code and VASP agreed within 0.05 eV on a centre and 1 point on a share nine times in ten, but another choice of orbitals often changes a share by 10 to 60% of itself, and typically moves a centre by 0.1 eV, or by 0.3 for an early metal's d and 0.7 for a metal's p."}, "notes": ["Our DFT code projects the states on free atoms' orbitals, made orthogonal by Löwdin's method, and our own script averages over energy, so counts and shares are approximate.", "A shell's centre is the mean energy of the middle 80% of its filled states, over all its element's atoms, and its marks are the means around their 10% and 90% points. Its count includes its share of the bonds, so a formally empty shell has one too.", "Energies are from the Fermi level, and states are counted down to −12 eV, or −17 for Y 4d, In 5s and In 5p. A shell may have gaps between its marks, so its centre is a mean and needn't be a level. Weight in a distant band can pull a mark far out, and the centre too.", "Densities of states are of both spins, and are converged to about 5%, except beside narrow peaks and in dips. Those at the Fermi level are averaged over about 0.1 eV, so beside a steep edge they take in its tail.", "The rest of the states lies in shells that aren't named, such as most elements' outer s, or in no orbital, as between the atoms. Most metals' empty p shells aren't projected on, so their neighbours' counts and shares take in part of that weight.", "The d shell of Y is wide enough to take in part of the neighbours' states, so its weight in the filled states and at the Fermi level can be too high.", "These states are calculated without spin–orbit coupling, which would split In 5p."], "structure": {"cell": {"a": 7.811, "c": 3.819}, "sites": [["Y", "3j", 0.0313, 0.4146, 0], ["Rh", "1a", 0, 0, 0], ["Rh", "1d", "1/3", "2/3", 0.5], ["In", "1f", "2/3", "1/3", 0.5], ["In", "3k", 0.0016, 0.7463, 0.5]], "relaxed_in": "r²SCAN", "starting_structure": "a guess, made by putting other elements into another crystal's structure, and relaxing or resizing it with learned potentials"}, "values": {"filled_shells": {"Y 4d": {"electrons_per_atom": 2.0, "centre_eV": -2.16, "lower_mark_eV": -5.5, "upper_mark_eV": -0.3}, "Rh 4d": {"electrons_per_atom": 8.4, "centre_eV": -2.23, "lower_mark_eV": -3.3, "upper_mark_eV": -1.1}, "In 5s": {"electrons_per_atom": 1.1, "centre_eV": -5.87, "lower_mark_eV": -7.8, "upper_mark_eV": -2.5}, "In 5p": {"electrons_per_atom": 2.2, "centre_eV": -2.44, "lower_mark_eV": -5.9, "upper_mark_eV": -0.4}}, "states_at_the_fermi_level_per_eV_per_atom": 0.55, "mean_states_per_eV_per_atom_in_ranges_from_the_fermi_level": {"−1.5 to 0 eV": 0.66, "−0.3 to 0 eV": 0.55, "0 to 0.3 eV": 0.52, "0 to 1.5 eV": 0.4}, "shares_at_the_fermi_level_percent": {"Y 4d": 40, "In 5p": 34, "Rh 4d": 15, "In 5s": 2, "the rest": 8}, "states_at_the_fermi_level_per_eV_per_atom_of_its_element": {"Y 4d": 0.66, "Rh 4d": 0.36, "In 5s": 0.03, "In 5p": 0.42}}, "ground_state": {"method": "r²SCAN", "program": "our DFT code", "energy_above_hull_meV_per_atom": 0, "magnetic_order": "none"}, "notes_on_the_results": {"notes": ["Within 1.5 eV of the Fermi level the density of states, per eV and atom and averaged over about 0.1 eV, is highest (0.79) at −0.60 eV. Within 1.5 eV of the Fermi level it is lowest (0.22) at +0.75 eV."]}, "run_times": {"this_property": ["Our DFT code, r²SCAN single point with density of states (9 atoms, 324 k-points, 1,700-point k-mesh for the density of states): 30 s on 16 vCPUs (AMD EPYC)."]}}